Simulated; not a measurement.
{"material": "Cmcm MgTi₂O₅(110) on Cmc2₁ Ca₃Ti₂O₇(110)", "family": "junctions of semiconductors and insulators", "design": {"substrate": "Ca3Ti2O7", "film": "MgTi2O5", "fit": 1}, "method": "One abrupt interface between two stoichiometric slabs in vacuum, at 0 K, with the film strained to the substrate. Indices are on the axes of each space group's standard setting. Each crystal was relaxed beforehand in r²SCAN+rVV10 in VASP. The learned potential PET-MAD ranked its faces and endings, and with D3 chose the arrangement, and but for magnetic metals and some other magnets set the film's thinning and inner displacements and each slab's far face, which DFT holds as they are. r²SCAN+rVV10 in our DFT code (PAW, 480 eV, dipole correction) relaxed up to 6 Å on each side of the interface, and the same atoms of each slab alone, for up to three pairs of endings. The values are those of the pair with the highest work of separation less the cost of its two cuts, which is the potential's less what the bare slabs gain in DFT. Band edges are those of the unstrained bulk crystals in HSE06, plus any spin–orbit shift from r²SCAN in VASP, lined up by the atoms' potentials in each slab's middle, and followed to the interface along any field there.", "check_against_measurements": {"summary": "The valence offsets were compared with published measurements on 103 pairs, whatever face was measured, and the conduction offsets on 40, many of them derived from measured gaps. They were 0.91 and 0.93 eV off (root mean square). Half of the valence offsets were within 0.38 eV, but 19 missed by over 1 eV, and the worst by 3.9 eV. Sorted afterwards, those with a face that is said to be made neutral by a partly filled plane, or with a warning of a field, did no better than predicting no change, and those with a gap of over 6 eV were about 1.2 eV off. The work and the dipole are unchecked. About a fifth of the library was added after this comparison: most of its magnets, ordered alloys and semimetals, every crystal of over 24 atoms, and those with Pr, Nd or a noble gas.", "properties": {"valence offset": {"bar": "missed, with a mean error in a change of 0.92 eV, against a bar of 0.35 and 1.76 for predicting no change", "least_change_taken_as_resolved": "0.95 eV"}, "conduction offset": {"bar": "missed, with a mean error in a change of 0.70 eV, against a bar of 0.35 and 1.42 for predicting no change", "least_change_taken_as_resolved": "0.95 eV"}}}, "known_limit": "Our DFT code often warns that a k-mesh, which is shifted off Γ, lacks the crystal's symmetry. For 107 bulk crystals with that warning, the HSE06 gaps were within 0.1 eV of VASP's. Its effect on the slabs is untested.", "warnings": ["Nothing tests how far the two crystals would react in time, or whether this interface could be grown. Other faces, endings or oxygen contents can give very different values."], "caution": "Some of these results are doubtful; see the notes after them.", "substrate": {"formula": "Ca3Ti2O7", "space_group": "Cmc2_1", "lattice_lengths_A": [19.41, 5.4, 5.436], "face": "(110)", "cells_in_the_ending": 1, "outer_planes_before_relaxing": "O, CaO at 0.9 Å, TiO₂ at 1.2 Å, Ca at 1.7 Å (the cut goes through a plane of CaO₂, and leaves it partly filled, with O)", "on_the_relaxed_bare_face": "each element's outermost atom lies at a depth of 0.0 Å for O, 0.5 Å for Ca and 0.9 Å for Ti", "hse06_gap_eV": 4.03, "r2scan_rvv10_gap_without_spin_orbit_coupling_eV": 2.87, "spin_orbit_coupling_included": false, "bare_ionisation_energy_eV": 6.85, "bare_electron_affinity_eV": 2.82}, "film": {"formula": "MgTi2O5", "space_group": "Cmcm", "lattice_lengths_A": [3.732, 9.705, 9.969], "face": "(110)", "cells_in_the_ending": 1, "outer_planes_before_relaxing": "O₂, MgTi₂O at 0.5 Å, O₂ at 0.9 Å, O₂ at 1.3 Å", "on_the_relaxed_bare_face": "each element's outermost atom lies at a depth of 0.0 Å for O, 0.4 Å for Mg and 0.7 Å for Ti", "note": "The lattice lengths are the unstrained crystal's, and the bare levels the strained film's.", "hse06_gap_eV": 4.45, "r2scan_rvv10_gap_without_spin_orbit_coupling_eV": 3.23, "spin_orbit_coupling_included": false, "bare_ionisation_energy_eV": 7.87, "bare_electron_affinity_eV": 3.42}, "fit": "1 cell of MgTi₂O₅(110) on 1 of Ca₃Ti₂O₇(110), with [1-10] along [001], in 54.8 Å² and 192 atoms; the film is strained by +4.6% and +1.1% in the plane and −2.6% along its normal", "values": {"valence_offset_eV": 0.25, "conduction_offset_eV": 0.67, "work_of_separation_J_per_m2": 1.46, "shortest_distance_across_A": 1.85, "interface_dipole_eV": 1.27, "alignment": "staggered (type II), with the lower conduction edge in Ca₃Ti₂O₇ and the higher valence edge in MgTi₂O₅"}, "standard_errors": {}, "definitions": {"valence_offset_eV": "The film's valence edge less the substrate's.", "conduction_offset_eV": "The film's conduction edge less the substrate's.", "work_of_separation_J_per_m2": "The energy to part the interface into two relaxed slabs, with the film still strained.", "shortest_distance_across_A": "The shortest distance between an atom of the substrate and one of the film.", "interface_dipole_eV": "How far joining raises the film's levels against the substrate's, from where a common vacuum level puts them."}, "search": ["the learned potential PET-MAD, with D3's dispersion, relaxed 32 placings, and has a work of separation of 1.55 J/m² for this one", "Ca₃Ti₂O₇ ends, before relaxing and in one cell of its face, in O, CaO at 0.9 Å, TiO₂ at 1.2 Å, Ca at 1.7 Å (the cut goes through a plane of CaO₂, and leaves it partly filled, with O)", "MgTi₂O₅ ends, before relaxing and in one cell of its face, in O₂, MgTi₂O at 0.5 Å, O₂ at 0.9 Å, O₂ at 1.3 Å"], "other_endings": [], "bonding": "shortest distance across 1.85 Å (O–Ti, the film's atom first); contacts within 1.17 times their covalent radii and 0.7 Å of both atoms' shortest: O–Ti 1.8 per nm² at 1.85 Å, Ti–O 3.7 per nm² at 1.88–1.99 Å, Mg–O 1.8 per nm² at 2.02 Å, O–Ca 5.5 per nm² at 2.44–2.78 Å", "structure": {"cell_A": [[5.436, 0.0, 0.0], [0.0, 10.074, 0.0], [0.0, 0.0, 56.0]], "symbols": "O Ca O Ti O O Ca Ti O Ca O O O O Ca O Ti Ca O O Ti O O Ca Ca O O Ti O O Ca Ti O Ca O O O O Ca O Ti Ca O O Ti O O Ca Ca O O Ti O O Ca Ti O Ca O O O O Ca O Ti Ca O O Ti O O Ca Ca O O Ti O O Ca Ti O Ca O O O O Ca O Ti Ca O O Ti O Ca O O O O Mg Ti Ti O O O O Ti Ti Mg O O O O O O Mg Ti Ti O O O O Ti Ti Mg O O O O O O Mg Ti Ti O O O O Ti Ti Mg O O O O O O Mg Ti Ti O O O O Ti Ti Mg O O O O O O Mg Ti Ti O O O O Ti Ti Mg O O O O O O Mg Ti Ti O O O O Ti Ti Mg O O O", "substrate_atoms": 96, "positions_from_the_learned_potential_A": [[0.67, 6.78, 7.59], [4.97, 8.64, 8.1], [2.7, 8.67, 8.06], [2.2, 6.96, 8.5], [0.71, 3.11, 8.64], [2.76, 5.07, 8.5], [5.05, 5.19, 8.86], [2.2, 3.51, 9.51], [4.13, 7.17, 9.71], [5.0, 1.82, 10.12], [1.42, 7.28, 10.14], [5.38, 9.63, 10.08], [2.66, 1.77, 10.17], [4.1, 4.01, 10.6], [2.33, 9.5, 10.35], [1.4, 4.24, 10.98], [5.17, 7.89, 11.09], [2.71, 6.07, 11.64], [5.12, 6.19, 12.02], [3.68, 8.54, 12.08], [5.16, 4.23, 12.11], [5.38, 2.29, 12.32], [0.96, 8.61, 12.52], [2.32, 2.56, 12.51], [5.03, 0.26, 13.27], [3.67, 4.31, 13.28], [2.61, 0.53, 13.5], [2.49, 8.68, 13.69], [0.95, 4.42, 13.69], [2.43, 6.72, 13.84], [5.43, 6.82, 14.23], [2.49, 4.96, 14.72], [4.09, 8.7, 14.87], [5.03, 3.32, 15.22], [1.37, 8.81, 15.27], [5.33, 1.07, 15.45], [2.61, 3.21, 15.56], [4.09, 5.55, 15.74], [2.31, 0.96, 15.79], [1.37, 5.66, 16.15], [5.21, 9.4, 16.29], [2.71, 7.53, 16.78], [5.15, 7.64, 17.17], [3.67, 9.93, 17.32], [5.21, 5.68, 17.33], [5.33, 3.76, 17.51], [0.95, 10.05, 17.73], [2.31, 4.02, 17.74], [5.03, 1.71, 18.47], [3.67, 5.76, 18.48], [2.61, 1.98, 18.7], [2.49, 0.05, 18.89], [0.95, 5.87, 18.89], [2.43, 8.16, 19.04], [5.43, 8.27, 19.43], [2.49, 6.4, 19.92], [4.09, 0.07, 20.07], [5.03, 4.77, 20.43], [1.37, 0.18, 20.47], [5.33, 2.52, 20.66], [2.61, 4.66, 20.76], [4.09, 7.0, 20.94], [2.31, 2.41, 20.99], [1.37, 7.11, 21.35], [5.21, 0.77, 21.49], [2.71, 8.98, 21.99], [5.15, 9.09, 22.38], [3.67, 1.31, 22.52], [5.21, 7.13, 22.53], [5.33, 5.2, 22.71], [0.95, 1.49, 22.92], [2.31, 5.46, 22.92], [5.04, 3.2, 23.72], [3.62, 7.23, 23.63], [2.72, 3.46, 23.91], [2.44, 1.54, 24.06], [0.92, 7.3, 24.09], [2.35, 9.66, 24.29], [5.41, 9.65, 24.6], [2.53, 7.8, 25.1], [4.11, 1.49, 25.3], [5.08, 6.2, 25.77], [1.45, 1.84, 25.64], [5.39, 3.92, 25.97], [2.63, 6.08, 25.95], [4.07, 8.48, 26.03], [2.41, 3.86, 26.22], [1.33, 8.36, 26.55], [5.11, 2.14, 26.65], [2.51, 0.33, 27.02], [0.19, 0.52, 27.39], [3.71, 2.57, 27.87], [5.24, 8.62, 27.72], [4.81, 6.76, 27.95], [2.49, 7.06, 28.17], [3.6, 9.19, 28.52], [1.65, 9.23, 48.41], [1.65, 3.14, 48.41], [2.57, 6.19, 48.24], [2.59, 1.15, 47.98], [3.04, 4.37, 47.75], [3.04, 8.0, 47.75], [4.05, 9.83, 47.78], [4.05, 2.54, 47.77], [4.85, 7.6, 47.28], [4.85, 4.77, 47.28], [0.24, 3.02, 47.12], [0.24, 9.35, 47.12], [0.73, 6.19, 46.77], [0.99, 1.15, 46.74], [2.0, 7.93, 46.28], [2.0, 4.44, 46.28], [0.04, 9.29, 45.13], [0.05, 3.08, 45.13], [0.92, 6.19, 44.71], [1.1, 1.15, 44.71], [1.73, 4.35, 44.39], [1.73, 8.02, 44.39], [2.54, 9.83, 44.2], [2.54, 2.54, 44.19], [3.4, 7.57, 43.8], [3.4, 4.8, 43.8], [4.21, 2.99, 43.61], [4.21, 9.38, 43.61], [4.82, 6.18, 43.41], [5.0, 1.15, 43.32], [0.49, 8.09, 42.97], [0.49, 4.28, 42.97], [4.06, 9.31, 41.71], [4.06, 3.06, 41.71], [4.98, 6.18, 41.36], [5.16, 1.15, 41.27], [0.34, 4.35, 41.07], [0.33, 8.02, 41.07], [1.12, 9.82, 40.79], [1.12, 2.55, 40.79], [2.02, 7.58, 40.5], [2.02, 4.79, 40.5], [2.81, 2.99, 40.21], [2.81, 9.38, 40.22], [3.42, 6.18, 40.02], [3.6, 1.15, 39.93], [4.52, 8.09, 39.58], [4.52, 4.28, 39.58], [2.66, 9.31, 38.32], [2.66, 3.06, 38.32], [3.58, 6.18, 37.97], [3.76, 1.15, 37.88], [4.37, 4.35, 37.68], [4.37, 8.02, 37.68], [5.15, 9.82, 37.4], [5.16, 2.55, 37.4], [0.62, 7.58, 37.1], [0.62, 4.79, 37.1], [1.41, 2.99, 36.82], [1.4, 9.38, 36.83], [2.02, 6.18, 36.62], [2.2, 1.15, 36.53], [3.12, 8.09, 36.18], [3.12, 4.28, 36.18], [1.25, 9.31, 34.93], [1.26, 3.06, 34.92], [2.18, 6.18, 34.58], [2.36, 1.15, 34.49], [2.94, 4.34, 34.24], [2.99, 7.98, 34.3], [3.76, 9.82, 34.03], [3.73, 2.54, 33.97], [4.66, 7.55, 33.76], [4.63, 4.8, 33.71], [5.4, 3.02, 33.4], [5.43, 9.37, 33.5], [0.62, 6.16, 33.2], [0.74, 1.15, 33.17], [1.7, 8.01, 32.87], [1.75, 4.35, 32.7], [5.31, 9.19, 31.6], [5.25, 3.12, 31.53], [0.74, 6.25, 31.07], [0.96, 1.22, 31.17], [1.48, 4.26, 30.72], [1.57, 8.02, 31.01], [2.39, 9.9, 31.01], [2.35, 2.57, 30.54], [3.25, 7.53, 30.43], [3.01, 4.83, 29.77], [4.07, 2.95, 29.79], [3.97, 9.54, 30.32], [4.65, 6.01, 29.81], [4.71, 1.18, 30.0], [0.79, 8.46, 29.28], [0.16, 4.16, 29.37]], "relaxed_positions_A": [[0.67, 6.78, 7.59], [4.97, 8.64, 8.1], [2.7, 8.67, 8.06], [2.2, 6.96, 8.5], [0.71, 3.11, 8.64], [2.76, 5.07, 8.5], [5.05, 5.19, 8.86], [2.2, 3.51, 9.51], [4.13, 7.17, 9.71], [5.0, 1.82, 10.12], [1.42, 7.28, 10.14], [5.38, 9.63, 10.08], [2.66, 1.77, 10.17], [4.1, 4.01, 10.6], [2.33, 9.5, 10.35], [1.4, 4.24, 10.98], [5.17, 7.89, 11.09], [2.71, 6.07, 11.64], [5.12, 6.19, 12.02], [3.68, 8.54, 12.08], [5.16, 4.23, 12.11], [5.38, 2.29, 12.32], [0.96, 8.61, 12.52], [2.32, 2.56, 12.51], [5.03, 0.26, 13.27], [3.67, 4.31, 13.28], [2.61, 0.53, 13.5], [2.49, 8.68, 13.69], [0.95, 4.42, 13.69], [2.43, 6.72, 13.84], [5.43, 6.82, 14.23], [2.49, 4.96, 14.72], [4.09, 8.7, 14.87], [5.03, 3.32, 15.22], [1.37, 8.81, 15.27], [5.33, 1.07, 15.45], [2.61, 3.21, 15.56], [4.09, 5.55, 15.74], [2.31, 0.96, 15.79], [1.37, 5.66, 16.15], [5.21, 9.4, 16.29], [2.71, 7.53, 16.78], [5.15, 7.64, 17.17], [3.67, 9.93, 17.32], [5.21, 5.68, 17.33], [5.33, 3.76, 17.51], [0.95, 10.05, 17.73], [2.31, 4.02, 17.74], [5.03, 1.71, 18.47], [3.67, 5.76, 18.48], [2.61, 1.98, 18.7], [2.49, 0.05, 18.89], [0.95, 5.87, 18.89], [2.43, 8.16, 19.04], [5.43, 8.27, 19.43], [2.49, 6.4, 19.92], [4.09, 0.07, 20.07], [5.03, 4.77, 20.43], [1.37, 0.18, 20.47], [5.33, 2.52, 20.66], [2.61, 4.66, 20.76], [4.09, 7.0, 20.94], [2.31, 2.41, 20.99], [1.37, 7.11, 21.35], [5.21, 0.77, 21.49], [2.71, 8.98, 21.99], [5.15, 9.09, 22.38], [3.67, 1.31, 22.52], [5.21, 7.13, 22.53], [5.33, 5.2, 22.71], [0.95, 1.48, 22.92], [2.31, 5.47, 22.93], [5.05, 3.2, 23.72], [3.61, 7.24, 23.61], [2.72, 3.46, 23.9], [2.44, 1.54, 24.05], [0.92, 7.31, 24.08], [2.35, 9.67, 24.31], [5.42, 9.65, 24.61], [2.54, 7.79, 25.11], [4.11, 1.5, 25.3], [5.11, 6.2, 25.79], [1.45, 1.86, 25.63], [5.37, 3.93, 25.98], [2.64, 6.07, 25.94], [4.07, 8.47, 26.04], [2.46, 3.86, 26.22], [1.33, 8.33, 26.55], [5.12, 2.14, 26.66], [2.52, 0.32, 26.98], [0.22, 0.51, 27.38], [3.71, 2.57, 27.88], [5.24, 8.62, 27.73], [4.81, 6.76, 27.97], [2.49, 7.05, 28.18], [3.6, 9.2, 28.51], [1.65, 9.23, 48.43], [1.65, 3.15, 48.42], [2.57, 6.19, 48.25], [2.59, 1.16, 47.99], [3.04, 4.37, 47.77], [3.04, 8.01, 47.77], [4.05, 9.83, 47.79], [4.05, 2.55, 47.79], [4.85, 7.6, 47.3], [4.85, 4.78, 47.3], [0.24, 3.03, 47.13], [0.24, 9.35, 47.13], [0.74, 6.19, 46.79], [1.0, 1.15, 46.76], [2.0, 7.94, 46.3], [2.0, 4.44, 46.3], [0.04, 9.3, 45.14], [0.05, 3.08, 45.14], [0.92, 6.19, 44.73], [1.1, 1.15, 44.72], [1.73, 4.35, 44.41], [1.73, 8.03, 44.41], [2.54, 9.83, 44.21], [2.54, 2.54, 44.21], [3.4, 7.58, 43.82], [3.4, 4.8, 43.82], [4.21, 3.0, 43.62], [4.21, 9.38, 43.63], [4.82, 6.19, 43.42], [5.0, 1.15, 43.33], [0.49, 8.09, 42.98], [0.49, 4.29, 42.98], [4.06, 9.32, 41.73], [4.06, 3.06, 41.72], [4.98, 6.19, 41.38], [5.16, 1.15, 41.29], [0.34, 4.35, 41.09], [0.34, 8.03, 41.08], [1.12, 9.83, 40.81], [1.12, 2.55, 40.8], [2.02, 7.59, 40.51], [2.02, 4.79, 40.51], [2.81, 3.0, 40.23], [2.81, 9.38, 40.23], [3.42, 6.19, 40.03], [3.6, 1.15, 39.94], [4.52, 8.09, 39.59], [4.52, 4.29, 39.59], [2.66, 9.32, 38.33], [2.66, 3.06, 38.33], [3.58, 6.19, 37.98], [3.76, 1.15, 37.89], [4.37, 4.35, 37.69], [4.37, 8.03, 37.69], [5.15, 9.83, 37.42], [5.16, 2.55, 37.41], [0.62, 7.59, 37.12], [0.62, 4.79, 37.12], [1.41, 3.0, 36.84], [1.41, 9.38, 36.84], [2.02, 6.19, 36.64], [2.2, 1.15, 36.55], [3.12, 8.09, 36.2], [3.12, 4.29, 36.2], [1.26, 9.32, 34.94], [1.26, 3.06, 34.94], [2.18, 6.19, 34.59], [2.36, 1.15, 34.5], [2.94, 4.35, 34.27], [2.99, 8.0, 34.32], [3.76, 9.83, 34.03], [3.73, 2.54, 33.98], [4.66, 7.55, 33.77], [4.63, 4.81, 33.73], [5.4, 3.02, 33.42], [5.43, 9.38, 33.51], [0.63, 6.17, 33.22], [0.74, 1.15, 33.19], [1.71, 8.02, 32.88], [1.75, 4.36, 32.71], [5.32, 9.21, 31.61], [5.26, 3.11, 31.55], [0.74, 6.26, 31.08], [0.95, 1.23, 31.19], [1.48, 4.26, 30.75], [1.56, 8.03, 31.02], [2.39, 9.92, 31.0], [2.35, 2.58, 30.56], [3.25, 7.55, 30.44], [3.0, 4.84, 29.79], [4.07, 2.94, 29.8], [3.96, 9.53, 30.32], [4.64, 6.01, 29.83], [4.71, 1.18, 30.0], [0.79, 8.46, 29.29], [0.15, 4.17, 29.4]], "largest_force_eV_per_A": 0.018}, "notes_on_the_results": {"warnings": ["Ca₃Ti₂O₇'s bare levels, and so the dipole, are those of its partly filled plane, and may be far from a real surface's. So may the line-up, where the crystals hardly bond."]}, "run_times": ["structure search with the learned potential PET-MAD and D3 (192 atoms): 594 s on 16 vCPUs (AMD EPYC).", "r²SCAN+rVV10 potentials and edges of a bulk crystal in our DFT code, 2 runs (16 to 24 atoms): 9 to 15 s each on 16 vCPUs (AMD EPYC, Intel Xeon).", "HSE06 band edges of a bulk crystal in our DFT code (24 atoms): 19 s on 60 vCPUs (AMD EPYC).", "HSE06 band edges of a bulk crystal in our DFT code (16 atoms): 21 s on 16 vCPUs (Intel Xeon).", "r²SCAN+rVV10 relaxation of a slab in our DFT code, 3 runs (96 to 192 atoms): 118 to 489 s each on 16 vCPUs (AMD EPYC, Intel Xeon).", "r²SCAN+rVV10 single point of a slab in our DFT code, 3 runs (96 to 192 atoms): 45 to 140 s each on 16 vCPUs (AMD EPYC)."]}